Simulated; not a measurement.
{"series": "Pairs of F on a site of N with a defect on a site of N in wurtzite GaN, at the charge +2", "what_changes": "the partner", "about": "These values are gathered from the members' own records, and the series may have further members that aren't given here. A pair of members is compared in the methods that have both. The methods disagree on it if two put it in opposite orders, each by more than any stated margin, and it's otherwise too close to tell if one is within that margin. Signs are counted likewise. A percentage is null where the mean size is within the margin. Agreement between methods doesn't show that they're right.", "quantities": [{"quantity": "the relaxation volume with the Fermi level tied to the conduction band's edge, in Å³", "methods_and_checks": ["Plane-wave PAW DFT, from supercells' stresses, with each method on its own lattice. Against measurements, and as a share of their mean size, HSE06 missed the volumes of 12 dopants in Si, Ge, GaAs and diamond by 20% on average, the pressure shifts of 16 levels in Si, Ge, GaAs and InP by 19%, and the traceless dipoles of 6 defects in Si and diamond by 26%, with every clear sign right. Most of those levels' shifts are largely the band's own. No other host was checked, and so no oxide or nitride."], "members": [{"member": "As on a site of N", "HSE06": 35.8, "DD-r²SCAN": 34.9, "r²SCAN": 35.2}, {"member": "F on a site of N", "HSE06": 23.9, "DD-r²SCAN": 22.8, "r²SCAN": 23.0}, {"member": "P on a site of N", "HSE06": 33.2, "DD-r²SCAN": 32.4, "r²SCAN": 32.5}], "agreement": {"margin": 0.7, "all methods": {"on_each_member's_sign": {"agree": 3, "disagree": 0}, "on_each_pair's_order": {"agree": 3, "disagree": 0}}, "DD-r²SCAN against HSE06": {"on_each_member's_sign": {"agree": 3, "disagree": 0}, "on_each_pair's_order": {"agree": 3, "disagree": 0}, "mean_difference": -0.933, "mean_absolute_difference_as_percent_of_the_mean_size": 3.0, "mean_absolute_difference_in_changes_between_members_as_percent_of_their_mean_size": 2.5}, "r²SCAN against HSE06": {"on_each_member's_sign": {"agree": 3, "disagree": 0}, "on_each_pair's_order": {"agree": 3, "disagree": 0}, "mean_difference": -0.733, "mean_absolute_difference_as_percent_of_the_mean_size": 2.4, "mean_absolute_difference_in_changes_between_members_as_percent_of_their_mean_size": 2.5}}}]}